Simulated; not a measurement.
{"subject": "Diffusion of C along the Σ3 (111)[1-10] symmetric tilt boundary of W (bcc)", "series": ["Solutes and the host's own atoms diffusing along the Σ3 (111)[1-10] symmetric tilt boundary of W (bcc), in which the moving element changes", "Diffusion of C along grain boundaries of W (bcc), in which the boundary changes", "Diffusion of C along the Σ3 (111)[1-10] symmetric tilt boundary of metals, in which the host changes"], "method": "Plane-wave PAW r²SCAN, at a cutoff of 390 eV, with no spin–orbit coupling, zero-point energy, tunnelling or entropy. The periodic cell has 120 sites and one defect, 9.0 Å from its images. Its size is fixed, as are the atoms at its second boundary, 14.1 Å away. The perfect crystal's cell has 128 sites, and meshes that are about as dense. A learned potential proposed the defect's forms and the hops between them, some of several atoms at once, within about 4.5 Å of the boundary. An optimiser of ours then relaxed on r²SCAN's forces the forms that might be lowest, and the forms and saddles of the lowest routes, aiming at 0.03 eV/Å, on 6 k-points and with a Gaussian smearing of 0.25 eV. Those runs had no spin. Hops in which atoms pass from site to site in a ring round the cell were left out. Each relaxed hop was traced from end to end, in steps that move no atom by more than about 1 Å, so a short one may have no points but its ends and its top. No frequencies were calculated. Each energy is a single point on 30 k-points, with a search for lower electronic states, extrapolated from a smearing of 0.15 eV. There the program solves a few k-points and interpolates to the rest, and the search's trials take a coarser mesh. The other methods are such single points on r²SCAN's deciding structures, on 30 k-points, scaled to their own volume of W: PBEsol (390 eV, lengths × 0.9952) and RPBE (390 eV, lengths × 1.0091). Lengths, charges and moments are r²SCAN's. A route is a chain of hops that carries C on without end, at least partly along the named direction, and its migration barrier is its highest point over that defect's lowest form. Each activation energy counts from the lowest state in its own cell, so where the boundary binds the mover it can have a higher one than the crystal and still carry more. An activation energy adds the cost of forming that defect from the lowest state of C in the same cell, with the host's atoms taken from or given to the perfect crystal. C was made to travel only as an interstitial.", "known_errors": "In random cases without a gap, a second search, twice as hard and on another potential, changed the easiest direction's value by 0.03 eV on average (2% of the mean value), and by over 0.1 eV in 4 of 32, and the other direction's by 0.02 eV on average (1% of the mean value), and by over 0.1 eV in 3 of 32. In tests, mostly of metals' grain boundaries, a new search in a cell of about twice the area changed the easiest direction's value by 0.15 eV on average (8% of the mean value), and by over 0.1 eV in 7 of 12, and the other direction's by 0.13 eV on average (6% of the mean value), and by over 0.1 eV in 3 of 11. One ordered boundary or interface at 0 K isn't a real one, which is more disordered and has many routes.", "lab_check": "This sort missed its lab check, of activation energies in metals. Differences between guests in one metal were off by 0.41 eV, or 148% of their measured size. Differences between metals' self-diffusion were off by 0.50 eV, or 54% of their measured size. Most guests' measurements are of the triple product, which includes segregation, and were compared with the route's top over the guest in the perfect crystal. The median of three of our higher-energy boundaries stood for a polycrystal. Each was taken in its easiest direction, though a real polycrystal needs the harder ones too.", "clean_boundary": {"method": "r²SCAN", "crystal": "bcc", "sigma": 3, "disorientation_deg": 60.0, "energy_J_m2": 2.584, "excess_volume_A": 0.36, "work_of_separation_J_m2": 5.09, "roomiest_hole_radius_A": 2.16, "roomiest_hole_radius_in_the_bulk_A": 1.77, "repeat_in_coincidence_cells": 1, "found_by": "A search of 3,312 trials on interatomic potentials, ranked by the learned PET-MAD, varied the grains' slide, the boundary's number of atoms and its repeat, at the crystal's composition. r²SCAN relaxed the lowest candidates, and this is the lowest of those that ended soundly, or the simplest that ties with it. Another form lies within 3% of its energy."}, "in_the_perfect_crystal": [{"defect": "C on a site", "searched": {"PET-MAD": {"starts": 5, "forms": 1}, "r²SCAN": {"forms": 1}}, "forms": [{"form": "A", "C": {"neighbours_A": {"W": [2.12, 2.14, 2.14, 2.14, 2.14]}, "next_atom_beyond_those_A": 3.44, "Voronoi_volume_A3": 13.2, "from_the_nearest_W_site_A": 1.32, "Bader_charge_e": -1.48}, "over_the_lowest_form_eV": {"r²SCAN": 0.0}}], "lowest_form_over_the_lowest_state_of_C_here_eV": {"r²SCAN": 1.44, "PBEsol": 1.27, "RPBE": 1.24}}, {"defect": "C as an interstitial", "searched": {"PET-MAD": {"starts": 18, "forms": 1, "paths": 8}, "r²SCAN": {"forms": 1, "paths": 1}}, "forms": [{"form": "A", "C": {"neighbours_A": {"W": [1.93, 1.93, 2.2, 2.2, 2.2, 2.2]}, "next_atom_beyond_those_A": 3.55, "Voronoi_volume_A3": 9.3, "Bader_charge_e": -1.72}, "over_the_lowest_form_eV": {"r²SCAN": 0.0}}], "lowest_form_over_the_lowest_state_of_C_here_eV": {"r²SCAN": 0.0, "PBEsol": 0.0, "RPBE": 0.0}, "main_hops": [{"hop": 1, "between_forms": ["A", "A"], "atoms_that_move_A": [["C", 1.58]], "C_at_the_top": {"neighbours_A": {"W": [1.98, 1.98, 1.98, 1.99]}, "next_atom_beyond_those_A": 2.84, "Voronoi_volume_A3": 10.2, "Bader_charge_e": -1.51}, "top_over_its_two_ends_eV": {"r²SCAN": [1.61, 1.61]}, "top_over_the_lowest_form_eV": {"r²SCAN": 1.61}}], "lowest_route_in_any_direction": {"hops_in_a_repeat": 2, "repeat_A": 3.17, "highest_hop": 1, "migration_barrier_eV": {"r²SCAN": 1.61, "PBEsol": 1.56, "RPBE": 1.48}}}], "at_the_boundary": [{"defect": "C on a site", "searched": {"PET-MAD": {"starts": 21, "forms": 7}, "r²SCAN": {"forms": 2}}, "forms": [{"form": "A", "C": {"height_A": 0.09, "neighbours_A": {"W": [2.06, 2.07, 2.11, 2.11, 2.22]}, "next_atom_beyond_those_A": 3.49, "Voronoi_volume_A3": 12.5, "from_the_nearest_W_site_A": 1.89, "Bader_charge_e": -1.55}, "over_the_lowest_form_eV": {"r²SCAN": 0.0}}], "lowest_form_over_the_lowest_state_of_C_here_eV": {"r²SCAN": 1.8, "PBEsol": 1.85, "RPBE": 1.68}}, {"defect": "C as an interstitial", "searched": {"PET-MAD": {"starts": 45, "forms": 7, "paths": 58}, "r²SCAN": {"forms": 2, "paths": 2, "further_tops_looked_at": 1}}, "forms": [{"form": "A", "C": {"height_A": 0.0, "neighbours_A": {"W": [2.15, 2.15, 2.16, 2.16, 2.17, 2.17]}, "next_atom_beyond_those_A": 3.46, "Voronoi_volume_A3": 10.7, "Bader_charge_e": -1.64}, "over_the_lowest_form_eV": {"r²SCAN": 0.0}}, {"form": "B", "C": {"height_A": 1.08, "neighbours_A": {"W": [1.95, 1.97, 2.15, 2.15, 2.21]}, "next_atom_beyond_those_A": 3.25, "Voronoi_volume_A3": 11.5, "Bader_charge_e": -1.53}, "over_the_lowest_form_eV": {"r²SCAN": 1.63}}], "lowest_form_over_the_lowest_state_of_C_here_eV": {"r²SCAN": 0.0, "PBEsol": 0.0, "RPBE": 0.0}, "main_hops": [{"hop": 1, "between_forms": ["A", "B"], "atoms_that_move_A": [["C", 1.61]], "C_at_the_top": {"height_A": 0.53, "neighbours_A": {"W": [1.96, 2.01, 2.31, 2.32]}, "next_atom_beyond_those_A": 2.7, "Voronoi_volume_A3": 12.2, "Bader_charge_e": -1.38}, "top_over_its_two_ends_eV": {"r²SCAN": [1.98, 0.35]}, "top_over_the_lowest_form_eV": {"r²SCAN": 1.98}}, {"hop": 2, "between_forms": ["B", "B"], "atoms_that_move_A": [["C", 2.17]], "C_at_the_top": {"height_A": 0.76, "neighbours_A": {"W": [1.94, 1.96, 2.3, 2.33, 2.35]}, "next_atom_beyond_those_A": 2.83, "Voronoi_volume_A3": 12.4, "Bader_charge_e": -1.45}, "top_over_its_two_ends_eV": {"r²SCAN": [0.87, 0.87]}, "top_over_the_lowest_form_eV": {"r²SCAN": 2.5}}], "lowest_route_along_[1-10]": {"hops_in_a_repeat": 3, "repeat_A": {"[1-10]": 2.24, "[11-2]": 3.88}, "highest_hop": 2, "migration_barrier_eV": {"r²SCAN": 2.5, "PBEsol": 2.63, "RPBE": 2.39}}, "lowest_route_along_[11-2]": {"hops_in_a_repeat": 3, "repeat_A": {"[1-10]": 2.24, "[11-2]": 3.88}, "highest_hop": 2, "migration_barrier_eV": {"r²SCAN": 2.5, "PBEsol": 2.63, "RPBE": 2.39}}}], "result": {"in the perfect crystal": {"carried_in_r²SCAN_by": "C as an interstitial", "activation_energy_eV": {"r²SCAN": 1.61, "PBEsol": 1.56, "RPBE": 1.48}}, "along [1-10]": {"carried_in_r²SCAN_by": "C as an interstitial", "activation_energy_eV": {"r²SCAN": 2.5, "PBEsol": 2.63, "RPBE": 2.39}}, "along [11-2]": {"carried_in_r²SCAN_by": "C as an interstitial", "activation_energy_eV": {"r²SCAN": 2.5, "PBEsol": 2.63, "RPBE": 2.39}}, "segregation_energy_eV_negative_if_bound": {"r²SCAN": -3.19, "PBEsol": -3.12, "RPBE": -2.89}, "easiest_top_over_the_lowest_state_in_the_perfect_crystal_eV": {"r²SCAN": -0.68, "PBEsol": -0.48, "RPBE": -0.5}, "easiest_direction_less_the_perfect_crystal_eV": {"r²SCAN": 0.9, "PBEsol": 1.07, "RPBE": 0.91}, "agreement": "The methods agree on the sign. In r²SCAN, PBEsol and RPBE the activation energy is higher along the boundary. They span 0.17 eV, or 16% of the largest.", "with_the_segregation_energy_counted": {"about": "That difference plus the segregation energy is the change in the activation energy of the flux of C, while it's dilute and in equilibrium with the perfect crystal. A strongly bound one soon fills its sites, and then gains less.", "easiest_direction_less_the_perfect_crystal_eV": {"r²SCAN": -2.29, "PBEsol": -2.04, "RPBE": -1.98}, "agreement": "The methods agree on the sign. In r²SCAN, PBEsol and RPBE that flux has a lower activation energy along the boundary. They span 0.31 eV, or 14% of the largest."}, "log10_rates": {"about": "The common logarithm of (kT/h) exp(−E/kT), per second, with that activation energy as E. The prefactor is assumed, and entropies and correlation are left out, so it may be off by a few powers of ten.", "at_100_C": {"easiest direction": {"r²SCAN": -20.9, "PBEsol": -22.6, "RPBE": -19.4, "spread": 3.2}, "perfect crystal": {"r²SCAN": -8.9, "PBEsol": -8.2, "RPBE": -7.1, "spread": 1.8}}, "at_400_C": {"easiest direction": {"r²SCAN": -5.6, "PBEsol": -6.5, "RPBE": -4.7, "spread": 1.8}, "perfect crystal": {"r²SCAN": 1.1, "PBEsol": 1.5, "RPBE": 2.1, "spread": 1.0}}}}, "structures": {"of": "C as an interstitial, at the boundary, relaxed in r²SCAN", "cell_A": [[8.9633, 0.0, 0.0], [4.4816, 7.7624, 0.0], [0.0, 0.0, 28.1601]], "boundary_at_z_A": 14.08, "symbols": "W W W W W W W W W W W W W W W W W W W W W W W W W W W W W W W W W W W W W W W W W W W W W W W W W W W W W W W W W W W W W W W W W W W W W W W W W W W W W W W W W W W W W W W W W W W W W W W W W W W W W W W W W W W W W W W W W W W W W W W W C", "lowest_form_A": [[0.0, 0.0, 0.0], [4.48, 2.59, 1.24], [2.24, 1.29, 2.0], [2.24, 1.29, 26.16], [4.48, 2.59, 26.92], [2.24, 3.88, 0.0], [6.72, 6.47, 1.24], [4.48, 5.18, 2.0], [4.48, 5.18, 26.16], [6.72, 6.47, 26.92], [4.48, 0.0, 0.0], [8.96, 2.59, 1.24], [6.72, 1.29, 2.0], [6.72, 1.29, 26.16], [8.96, 2.59, 26.92], [6.72, 3.88, 0.0], [11.2, 6.47, 1.24], [8.96, 5.18, 2.0], [8.96, 5.18, 26.16], [11.2, 6.47, 26.92], [0.0, -0.0, 2.9], [4.48, 2.59, 3.86], [2.24, 1.29, 4.74], [0.0, -0.0, 5.66], [4.48, 2.59, 6.59], [2.24, 1.29, 7.48], [-0.0, -0.0, 8.42], [4.48, 2.59, 9.32], [2.25, 1.3, 10.2], [-0.01, -0.01, 11.16], [4.46, 2.57, 12.15], [2.13, 1.23, 12.8], [-0.02, -0.02, 14.08], [2.13, 1.23, 15.36], [4.46, 2.57, 16.01], [-0.01, -0.01, 17.0], [2.25, 1.29, 17.96], [4.48, 2.58, 18.84], [-0.0, -0.0, 19.74], [2.24, 1.29, 20.68], [4.48, 2.58, 21.57], [0.0, -0.0, 22.5], [2.24, 1.29, 23.42], [4.48, 2.59, 24.3], [0.0, -0.0, 25.26], [2.24, 3.88, 2.9], [6.72, 6.47, 3.86], [4.48, 5.17, 4.74], [2.24, 3.88, 5.66], [6.72, 6.47, 6.58], [4.48, 5.18, 7.49], [2.24, 3.88, 8.42], [6.73, 6.47, 9.33], [4.49, 5.16, 10.22], [2.24, 3.88, 11.18], [6.73, 6.46, 12.08], [4.51, 5.2, 12.84], [2.36, 3.85, 14.08], [4.51, 5.2, 15.33], [6.73, 6.46, 16.08], [2.24, 3.88, 16.98], [4.49, 5.16, 17.94], [6.73, 6.47, 18.83], [2.24, 3.88, 19.74], [4.48, 5.17, 20.67], [6.72, 6.47, 21.58], [2.24, 3.88, 22.5], [4.48, 5.17, 23.42], [6.72, 6.47, 24.3], [2.24, 3.88, 25.26], [4.48, -0.0, 2.9], [8.96, 2.59, 3.86], [6.72, 1.29, 4.74], [4.48, -0.0, 5.66], [8.96, 2.58, 6.58], [6.72, 1.29, 7.49], [4.48, 0.0, 8.42], [8.97, 2.59, 9.32], [6.71, 1.31, 10.22], [4.48, -0.0, 11.18], [8.96, 2.6, 12.08], [6.76, 1.3, 12.84], [4.51, 0.11, 14.08], [6.76, 1.3, 15.32], [8.96, 2.6, 16.08], [4.48, -0.0, 16.98], [6.71, 1.3, 17.94], [8.97, 2.59, 18.83], [4.49, -0.0, 19.74], [6.72, 1.29, 20.67], [8.96, 2.58, 21.58], [4.48, -0.0, 22.5], [6.72, 1.29, 23.42], [8.96, 2.59, 24.3], [4.48, -0.0, 25.26], [6.72, 3.88, 2.9], [11.2, 6.47, 3.86], [8.96, 5.17, 4.75], [6.72, 3.88, 5.66], [11.2, 6.47, 6.58], [8.96, 5.17, 7.49], [6.72, 3.88, 8.42], [11.2, 6.47, 9.33], [8.96, 5.17, 10.22], [6.73, 3.88, 11.17], [11.21, 6.47, 12.08], [8.99, 5.18, 12.84], [6.75, 3.89, 14.08], [8.99, 5.18, 15.32], [11.21, 6.47, 16.08], [6.74, 3.88, 16.99], [8.97, 5.17, 17.94], [11.2, 6.46, 18.83], [6.72, 3.88, 19.74], [8.96, 5.17, 20.67], [11.2, 6.47, 21.58], [6.72, 3.88, 22.5], [8.96, 5.17, 23.41], [11.2, 6.47, 24.3], [6.72, 3.88, 25.26], [3.64, 2.1, 14.08]], "top_of_the_easiest_route_A": [[0.0, 0.0, 0.0], [4.48, 2.59, 1.24], [2.24, 1.29, 2.0], [2.24, 1.29, 26.16], [4.48, 2.59, 26.92], [2.24, 3.88, 0.0], [6.72, 6.47, 1.24], [4.48, 5.18, 2.0], [4.48, 5.18, 26.16], [6.72, 6.47, 26.92], [4.48, 0.0, 0.0], [8.96, 2.59, 1.24], [6.72, 1.29, 2.0], [6.72, 1.29, 26.16], [8.96, 2.59, 26.92], [6.72, 3.88, 0.0], [11.2, 6.47, 1.24], [8.96, 5.18, 2.0], [8.96, 5.18, 26.16], [11.2, 6.47, 26.92], [-0.02, -0.01, 2.89], [4.45, 2.57, 3.86], [2.2, 1.27, 4.74], [-0.06, -0.03, 5.65], [4.41, 2.55, 6.58], [2.16, 1.25, 7.49], [-0.09, -0.05, 8.4], [4.37, 2.53, 9.32], [2.13, 1.23, 10.23], [-0.13, -0.07, 11.13], [4.33, 2.5, 12.1], [2.04, 1.18, 12.91], [-0.51, -0.28, 13.92], [2.56, 1.48, 15.39], [4.68, 2.71, 16.14], [0.14, 0.09, 16.92], [2.37, 1.37, 17.99], [4.59, 2.65, 18.86], [0.1, 0.05, 19.75], [2.32, 1.33, 20.69], [4.55, 2.62, 21.59], [0.06, 0.03, 22.51], [2.28, 1.32, 23.42], [4.51, 2.6, 24.3], [0.02, 0.01, 25.26], [2.22, 3.87, 2.9], [6.69, 6.45, 3.86], [4.44, 5.15, 4.74], [2.19, 3.85, 5.65], [6.66, 6.43, 6.58], [4.4, 5.13, 7.48], [2.15, 3.83, 8.41], [6.62, 6.42, 9.32], [4.38, 5.1, 10.18], [2.12, 3.78, 11.18], [6.6, 6.38, 12.07], [4.38, 5.05, 12.8], [2.24, 3.92, 14.1], [4.59, 5.2, 15.32], [6.86, 6.53, 16.1], [2.36, 3.95, 17.01], [4.59, 5.25, 17.96], [6.82, 6.53, 18.83], [2.33, 3.94, 19.76], [4.56, 5.22, 20.68], [6.79, 6.5, 21.59], [2.3, 3.91, 22.51], [4.53, 5.2, 23.42], [6.75, 6.48, 24.3], [2.26, 3.89, 25.27], [4.46, -0.01, 2.9], [8.93, 2.57, 3.86], [6.68, 1.27, 4.74], [4.43, -0.03, 5.65], [8.9, 2.55, 6.58], [6.64, 1.25, 7.48], [4.39, -0.05, 8.41], [8.87, 2.53, 9.32], [6.61, 1.24, 10.18], [4.34, -0.05, 11.18], [8.84, 2.53, 12.07], [6.56, 1.28, 12.8], [4.55, -0.03, 14.09], [6.78, 1.38, 15.32], [9.08, 2.65, 16.04], [4.6, 0.06, 17.02], [6.84, 1.34, 17.95], [9.07, 2.63, 18.83], [4.58, 0.05, 19.76], [6.8, 1.33, 20.68], [9.03, 2.62, 21.58], [4.54, 0.02, 22.51], [6.77, 1.32, 23.42], [8.99, 2.6, 24.3], [4.5, 0.01, 25.27], [6.71, 3.87, 2.89], [11.17, 6.45, 3.86], [8.92, 5.15, 4.74], [6.67, 3.85, 5.65], [11.14, 6.43, 6.57], [8.88, 5.13, 7.48], [6.63, 3.83, 8.4], [11.1, 6.41, 9.31], [8.85, 5.11, 10.2], [6.61, 3.82, 11.14], [11.07, 6.39, 11.98], [8.86, 5.12, 12.84], [6.73, 3.9, 14.07], [9.06, 5.23, 15.34], [11.3, 6.52, 16.13], [6.86, 3.94, 17.01], [9.06, 5.22, 17.96], [11.31, 6.53, 18.84], [6.82, 3.93, 19.76], [9.04, 5.22, 20.67], [11.27, 6.5, 21.58], [6.78, 3.91, 22.51], [9.01, 5.2, 23.42], [11.24, 6.48, 24.3], [6.74, 3.89, 25.27], [5.58, 8.05, 14.84]]}, "run_times": ["search for forms and paths on the learned potential PET-MAD, 11 runs (120 to 129 atoms): 1 to 238 s each on 8 vCPUs (AMD EPYC, AMD EPYC 9755, Intel Xeon).", "search for forms and paths on the learned potential PET-MAD, 2 runs (120 to 121 atoms): 24 to 332 s each on 16 vCPUs (AMD EPYC 9755, Intel Xeon).", "force constants on the learned potential PET-MAD, from which DFT's optimiser starts, 5 runs (120 to 121 atoms): 24 to 72 s each on 8 vCPUs (AMD EPYC, AMD EPYC 9755, Intel Xeon).", "r²SCAN relaxations of forms, paths and saddles in the DFT code, 5 runs (120 to 121 atoms): 11 to 40 s each on one H100.", "r²SCAN single point, with a search for lower electronic states, in the DFT code, 7 runs (120 to 129 atoms): 33 to 61 s each on one H100.", "PBEsol stresses of the perfect crystal, for its lattice, in the DFT code (1 atoms): 4 s on 16 vCPUs (AMD EPYC).", "PBEsol single point, with a search for lower electronic states, in the DFT code, 3 runs (120 to 121 atoms): 22 to 27 s each on one H100.", "RPBE stresses of the perfect crystal, for its lattice, in the DFT code (1 atoms): 5 s on 16 vCPUs (AMD EPYC).", "RPBE single point, with a search for lower electronic states, in the DFT code, 3 runs (120 to 121 atoms): 23 to 24 s each on one H100.", "PBEsol single point, with a search for lower electronic states, in the DFT code, 2 runs (120 to 128 atoms): 101 to 278 s each on 16 vCPUs (AMD EPYC).", "RPBE single point, with a search for lower electronic states, in the DFT code, 2 runs (120 to 128 atoms): 89 to 353 s each on 16 vCPUs (AMD EPYC).", "r²SCAN relaxations of forms, paths and saddles in the DFT code, 3 runs (128 to 129 atoms): 178 to 253 s each on 8 vCPUs (AMD EPYC).", "r²SCAN single point, with a search for lower electronic states, in the DFT code, 2 runs (128 atoms): 259 to 277 s each on 16 vCPUs (AMD EPYC).", "PBEsol single point, with a search for lower electronic states, in the DFT code, 3 runs (128 to 129 atoms): 14 to 18 s each on one H200.", "RPBE single point, with a search for lower electronic states, in the DFT code, 3 runs (128 to 129 atoms): 14 to 17 s each on one H200.", "r²SCAN single point, with a search for lower electronic states, in the DFT code (129 atoms): 34 s on one H200."]}